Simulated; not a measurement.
{"formula": "K5AtO6", "space_group": "C2/m", "property": "orbital make-up of the electronic states", "method": {"name": "r²SCAN, with Löwdin's projections of the states", "program": "our DFT code", "known_error": "In our tests on 61 crystals, our DFT code and VASP agreed within 0.05 eV on a centre and 1 point on a share nine times in ten, but another choice of orbitals often changes a share by 10 to 60% of itself, and typically moves a centre by 0.1 eV, or by 0.3 for an early metal's d and 0.7 for a metal's p."}, "notes": ["Our DFT code projects the states on free atoms' orbitals, made orthogonal by Löwdin's method, and our own script averages over energy, so counts and shares are approximate.", "A shell's centre is the mean energy of the middle 80% of its filled states, over all its element's atoms, and its marks are the means around their 10% and 90% points. Its count includes its share of the bonds, so a formally empty shell has one too.", "What a shell has below the lowest energy that is counted, as in the 2s bands of N, O and F, is left out, so its count can be short.", "Energies are from the valence-band top, and states are counted down to −12 eV, or −17 for K 3p. A shell may have gaps between its marks, so its centre is a mean and needn't be a level. Weight in a distant band can pull a mark far out, and the centre too.", "The shares of the highest filled and the lowest empty state are means over any states that are degenerate with them. Those within 0.3 eV can differ, since a flatter band nearby can outweigh that state.", "The rest of the states lies in shells that aren't named, such as most elements' outer s, or in no orbital, as between the atoms. At the lowest empty state it is so large that the named shells are a poor description. Most metals' empty p shells aren't projected on, so their neighbours' counts and shares take in part of that weight.", "These states are calculated without spin–orbit coupling, which would split At 6p.", "The remaining notes are on the crystal's structure and ground state.", "Nearly all the compounds of At from which the hull is built are copies of like elements' compounds, so a missing competing phase is likelier than usual.", "Spin–orbit coupling, left out unless a result names it, is strong in At. In our r²SCAN tests it raised four astatides' formation energies by 0.2 eV per At atom, lowered KAtF₄'s by as much, and narrowed the astatides' gaps by up to 0.9 eV.", "The gap in r²SCAN is typically 20 to 30% too narrow, by our tests."], "structure": {"cell": {"a": 6.541, "b": 11.118, "c": 6.343, "beta": 110.95}, "sites": [["K", "2a", 0, 0, 0], ["K", "4g", 0, 0.3294, 0], ["K", "4h", 0, 0.1655, 0.5], ["At", "2d", 0, 0.5, 0.5], ["O", "4i", 0.3147, 0, 0.6946], ["O", "8j", 0.1938, 0.3713, 0.7001]], "relaxed_in": "r²SCAN", "starting_structure": "a guess, made by putting other elements into another crystal's structure, with its cell estimated from like compounds, by learned potentials and a fit to DFT's volumes"}, "values": {"filled_shells": {"K 3p": {"electrons_per_atom": 6.0, "centre_eV": -12.07, "lower_mark_eV": -12.6, "upper_mark_eV": -11.5}, "At 6p": {"electrons_per_atom": 1.6, "centre_eV": -4.63, "lower_mark_eV": -4.7, "upper_mark_eV": -4.6}, "O 2p": {"electrons_per_atom": 5.1, "centre_eV": -1.18, "lower_mark_eV": -3.9, "upper_mark_eV": -0.1}}, "shares_within_0.3_eV_of_the_valence_band_top_percent": {"O 2p": 98, "the rest": 2}, "shares_within_0.3_eV_of_the_conduction_band_bottom_percent": {"O 2p": 61, "the rest": 39}, "shares_of_the_highest_filled_state_percent": {"O 2p": 98, "the rest": 2}, "shares_of_the_lowest_empty_state_percent": {"O 2p": 54, "the rest": 46}}, "ground_state": {"method": "r²SCAN", "program": "our DFT code", "energy_above_hull_meV_per_atom": 0, "magnetic_order": "none"}, "notes_on_the_results": {"notes": ["The highest energy at which K 3p holds most of the states is −11.32 eV, with no empty range between that and the next filled states."]}, "run_times": {"this_property": ["Our DFT code, r²SCAN single point with density of states (12 atoms, 5×5×5 k-mesh, 1,210-point k-mesh for the density of states): 47 s on 16 vCPUs (Intel Xeon)."]}}